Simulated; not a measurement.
{"material": "Pnna SnWO₄(010) on Fm-3m Rb₂O(111)", "family": "junctions of semiconductors and insulators", "design": {"substrate": "Rb2O", "film": "SnWO4", "fit": 1}, "method": "One abrupt interface between two stoichiometric slabs in vacuum, at 0 K, with the film strained to the substrate. The bulk runs that line the slabs up are on that build too, but HSE06's edges are from an earlier one, and keep the places that they have there against the middle of r²SCAN+rVV10's gap. Indices are on the axes of each space group's standard setting. Each crystal was relaxed beforehand in r²SCAN+rVV10 in VASP. The learned potential PET-MAD ranked its faces and endings, and with D3 chose the arrangement, and but for magnetic metals and some other magnets set the film's thinning and inner displacements and each slab's far face, which DFT at first holds as they are. On earlier builds of our DFT code (PAW, 480 eV, dipole correction), r²SCAN+rVV10 first relaxed up to 6 Å on each side of the interface, and the same atoms of each slab alone, for up to three pairs of endings. The reported pair is the one that then had the highest work of separation less the cost of its two cuts, which is the potential's less what the bare slabs gain in DFT. Our DFT code's own optimiser moved every atom of the film, in the joined cell and alone, and the substrate's outer layers in the joined cell. The bare substrate stayed as it was. Band edges are those of the unstrained bulk crystals in HSE06, plus any spin–orbit shift, lined up by the atoms' potentials in each slab's middle, and followed to the interface along any field there. The spin–orbit shifts of Rb₂O and SnWO₄ are from r²SCAN in VASP.", "check_against_measurements": {"summary": "The valence offsets were compared with published measurements on 103 pairs, whatever face was measured, and the conduction offsets on 40, many of them derived from measured gaps. They were 0.91 and 0.93 eV off (root mean square). Half of the valence offsets were within 0.38 eV, but 19 missed by over 1 eV, and the worst by 3.9 eV. Sorted afterwards, those with a face that is said to be made neutral by a partly filled plane, or with a warning of a field, did no better than predicting no change, and those with a gap of over 6 eV were about 1.2 eV off. The work and the dipole are unchecked. About a fifth of the library was added after this comparison: most of its magnets, ordered alloys and semimetals, every crystal of over 24 atoms, and those with Pr, Nd or a noble gas.", "properties": {"valence offset": {"bar": "missed, with a mean error in a change of 0.92 eV, against a bar of 0.35 and 1.76 for predicting no change", "least_change_taken_as_resolved": "0.95 eV"}, "conduction offset": {"bar": "missed, with a mean error in a change of 0.70 eV, against a bar of 0.35 and 1.42 for predicting no change", "least_change_taken_as_resolved": "0.95 eV"}}}, "known_limit": "Our DFT code often warns that a k-mesh, which is shifted off Γ, lacks the crystal's symmetry. For 107 bulk crystals with that warning, the HSE06 gaps were within 0.1 eV of VASP's. Its effect on the slabs is untested.", "warnings": ["Nothing tests how far the two crystals would react in time, or whether this interface could be grown. Other faces, endings or oxygen contents can give very different values."], "caution": "Some of these results are doubtful; see the notes after them.", "substrate": {"formula": "Rb2O", "space_group": "Fm-3m", "lattice_lengths_A": [6.706, 6.706, 6.706], "face": "(111)", "cells_in_the_ending": 1, "outer_planes_before_relaxing": "Rb, O at 1.0 Å, Rb at 1.9 Å", "on_the_relaxed_bare_face": "each element's outermost atom lies at a depth of 0.0 Å for Rb and 1.1 Å for O", "hse06_gap_eV": 2.75, "r2scan_rvv10_gap_without_spin_orbit_coupling_eV": 1.77, "spin_orbit_coupling_included": true, "bare_ionisation_energy_eV": 2.35, "bare_electron_affinity_eV": -0.4}, "film": {"formula": "SnWO4", "space_group": "Pnna", "lattice_lengths_A": [5.564, 11.667, 4.98], "face": "(010)", "cells_in_the_ending": 1, "outer_planes_before_relaxing": "Sn, O₂ at 1.2 Å, O₂ at 2.4 Å, W₂ at 2.9 Å (the cut goes through a plane of Sn₂, and leaves it partly filled, with Sn)", "on_the_relaxed_bare_face": "each element's outermost atom lies at a depth of 0.0 Å for Sn, 0.9 Å for O and 2.6 Å for W", "note": "The lattice lengths are the unstrained crystal's, and the bare levels the strained film's.", "hse06_gap_eV": 1.74, "r2scan_rvv10_gap_without_spin_orbit_coupling_eV": 1.25, "spin_orbit_coupling_included": true, "bare_ionisation_energy_eV": 5.34, "bare_electron_affinity_eV": 3.6}, "fit": "3 cells of SnWO₄(010) on 4 of Rb₂O(111), with [001] along [10-1], in 77.9 Å² and 204 atoms; the film is strained by −1.6% and −4.8% in the plane, and started at +2.3% along its normal", "values": {"valence_offset_eV": -0.25, "conduction_offset_eV": -1.26, "work_of_separation_J_per_m2": 1.08, "shortest_distance_across_A": 2.01, "interface_dipole_eV": 2.74, "alignment": "staggered (type II), with the lower conduction edge in SnWO₄ and the higher valence edge in Rb₂O"}, "standard_errors": {}, "definitions": {"valence_offset_eV": "The film's valence edge less the substrate's.", "conduction_offset_eV": "The film's conduction edge less the substrate's.", "work_of_separation_J_per_m2": "The energy to part the interface into two relaxed slabs, with the film still strained.", "shortest_distance_across_A": "The shortest distance between an atom of the substrate and one of the film.", "interface_dipole_eV": "How far joining raises the film's levels against the substrate's, from where a common vacuum level puts them."}, "search": ["the learned potential PET-MAD, with D3's dispersion, relaxed 32 placings, and has a work of separation of 0.85 J/m² for this one", "Rb₂O ends, before relaxing and in one cell of its face, in Rb, O at 1.0 Å, Rb at 1.9 Å", "SnWO₄ ends, before relaxing and in one cell of its face, in Sn, O₂ at 1.2 Å, O₂ at 2.4 Å, W₂ at 2.9 Å (the cut goes through a plane of Sn₂, and leaves it partly filled, with Sn)"], "other_endings": [], "bonding": "shortest distance across 2.01 Å (Sn–O, the film's atom first); contacts within 1.17 times their covalent radii and 0.7 Å of both atoms' shortest: Sn–O 2.6 per nm² at 2.01–2.04 Å, O–Rb 15.4 per nm² at 2.65–3.05 Å, Sn–Rb 3.9 per nm² at 3.43–3.78 Å", "structure": {"cell_A": [[4.742, 0.0, 0.0], [0.0, 16.426, 0.0], [0.0, 0.0, 56.0]], "symbols": "Rb O Rb Rb O Rb Rb O Rb Rb O Rb Rb O Rb Rb O Rb Rb O Rb Rb O Rb Rb O Rb Rb O Rb Rb O Rb Rb O Rb Rb O Rb Rb O Rb Rb O Rb Rb O Rb Rb O Rb Rb O Rb Rb O Rb Rb O Rb Sn O O O O W W O O O O Sn Sn O O O O W W O O O O Sn Sn O O O O W W O O O O Sn Sn O O O O W W O O O O Sn Sn O O O O W W O O O O Sn Sn O O O O W W O O O O Sn Sn O O O O W W O O O O Sn Sn O O O O W W O O O O Sn Sn O O O O W W O O O O Sn Sn O O O O W W O O O O Sn Sn O O O O W W O O O O Sn Sn O O O O W W O O O O Sn", "substrate_atoms": 60, "positions_from_the_learned_potential_A": [[2.38, 1.36, 6.5], [4.74, 2.74, 7.67], [0.0, 16.42, 8.62], [0.0, 2.74, 10.59], [0.0, 0.0, 11.57], [2.37, 1.37, 12.54], [0.0, 0.0, 14.47], [2.37, 1.37, 15.44], [0.0, 2.74, 16.41], [2.37, 1.37, 18.34], [0.0, 2.74, 19.31], [0.16, 16.23, 20.43], [4.37, 2.43, 22.15], [0.39, 0.1, 23.21], [1.2, 2.5, 25.0], [0.01, 5.47, 6.5], [2.36, 6.84, 7.67], [2.37, 4.1, 8.62], [2.37, 6.84, 10.59], [2.37, 4.11, 11.57], [0.0, 5.48, 12.54], [2.37, 4.11, 14.47], [0.0, 5.48, 15.44], [2.37, 6.84, 16.41], [0.0, 5.48, 18.34], [2.37, 6.84, 19.31], [2.26, 4.17, 20.36], [2.35, 7.25, 22.32], [2.26, 4.12, 23.08], [4.69, 5.4, 23.47], [2.38, 9.58, 6.5], [4.74, 10.95, 7.67], [0.0, 8.21, 8.62], [0.0, 10.95, 10.59], [0.0, 8.21, 11.57], [2.37, 9.58, 12.54], [0.0, 8.21, 14.47], [2.37, 9.58, 15.44], [0.0, 10.95, 16.41], [2.37, 9.58, 18.34], [0.0, 10.95, 19.31], [4.73, 8.27, 20.28], [4.71, 10.79, 22.97], [4.72, 8.18, 23.08], [0.54, 8.39, 25.73], [0.01, 13.68, 6.5], [2.36, 15.06, 7.67], [2.37, 12.32, 8.62], [2.37, 15.06, 10.59], [2.37, 12.32, 11.57], [0.0, 13.69, 12.54], [2.37, 12.32, 14.47], [0.0, 13.69, 15.44], [2.37, 15.06, 16.41], [0.0, 13.69, 18.34], [2.37, 15.06, 19.31], [2.35, 12.35, 20.42], [2.7, 15.29, 23.06], [2.04, 11.99, 24.43], [0.54, 13.92, 25.67], [0.9, 7.84, 49.5], [2.49, 8.71, 48.54], [1.53, 6.07, 48.58], [4.14, 4.89, 47.45], [4.74, 7.72, 47.51], [0.82, 5.81, 46.9], [3.23, 8.6, 46.86], [1.83, 4.45, 46.28], [2.32, 7.18, 46.28], [3.99, 9.03, 45.17], [0.12, 6.33, 45.22], [0.82, 8.21, 43.94], [3.32, 5.47, 43.95], [0.1, 4.51, 42.77], [4.03, 7.26, 42.77], [1.91, 8.59, 41.68], [2.21, 5.86, 41.68], [3.22, 7.54, 41.01], [0.91, 4.8, 41.02], [4.4, 8.75, 40.45], [4.47, 6.02, 40.45], [1.66, 4.48, 39.36], [2.46, 7.19, 39.37], [0.95, 7.93, 37.97], [3.18, 5.19, 37.96], [2.48, 8.87, 36.8], [1.64, 6.13, 36.8], [4.29, 4.8, 35.71], [4.6, 7.54, 35.7], [0.85, 5.85, 35.04], [3.28, 8.59, 35.04], [2.02, 4.63, 34.47], [2.11, 7.37, 34.48], [4.02, 8.92, 33.39], [0.11, 6.19, 33.39], [0.82, 8.21, 32.01], [3.32, 5.47, 32.01], [0.17, 4.56, 30.86], [3.98, 7.26, 30.79], [2.34, 9.15, 29.61], [1.79, 6.42, 29.63], [3.31, 7.75, 29.09], [0.91, 4.93, 29.15], [0.03, 8.63, 28.55], [4.09, 5.81, 28.55], [1.53, 4.87, 27.38], [2.68, 7.48, 27.34], [3.24, 5.59, 26.61], [0.9, 13.32, 49.5], [2.49, 14.18, 48.54], [1.53, 11.54, 48.58], [4.14, 10.37, 47.45], [4.74, 13.19, 47.51], [0.82, 11.29, 46.9], [3.23, 14.07, 46.86], [1.83, 9.92, 46.28], [2.32, 12.65, 46.28], [3.99, 14.5, 45.17], [0.12, 11.8, 45.22], [0.82, 13.68, 43.94], [3.32, 10.94, 43.95], [0.1, 9.99, 42.77], [4.03, 12.73, 42.77], [1.91, 14.07, 41.68], [2.21, 11.34, 41.68], [3.22, 13.02, 41.01], [0.91, 10.28, 41.02], [4.4, 14.23, 40.45], [4.47, 11.49, 40.45], [1.66, 9.95, 39.36], [2.46, 12.67, 39.37], [0.95, 13.41, 37.97], [3.18, 10.67, 37.96], [2.48, 14.34, 36.8], [1.64, 11.61, 36.8], [4.29, 10.27, 35.71], [4.6, 13.02, 35.7], [0.85, 11.33, 35.04], [3.28, 14.07, 35.04], [2.02, 10.1, 34.47], [2.11, 12.85, 34.48], [4.02, 14.4, 33.39], [0.11, 11.67, 33.39], [0.82, 13.68, 32.01], [3.32, 10.94, 32.01], [0.17, 10.01, 30.84], [3.98, 12.79, 30.83], [2.3, 14.59, 29.63], [1.79, 11.89, 29.66], [3.31, 13.13, 29.04], [0.86, 10.46, 29.07], [4.7, 14.18, 28.56], [4.1, 11.37, 28.62], [1.5, 10.44, 27.36], [2.65, 13.0, 27.32], [2.97, 11.27, 26.02], [0.9, 2.37, 49.5], [2.49, 3.23, 48.54], [1.53, 0.59, 48.58], [4.14, 15.84, 47.45], [4.74, 2.24, 47.51], [0.82, 0.34, 46.9], [3.23, 3.12, 46.86], [1.83, 15.4, 46.28], [2.32, 1.7, 46.28], [3.99, 3.55, 45.17], [0.12, 0.85, 45.22], [0.82, 2.73, 43.94], [3.32, 16.42, 43.95], [0.1, 15.46, 42.77], [4.03, 1.78, 42.77], [1.91, 3.12, 41.68], [2.21, 0.39, 41.68], [3.22, 2.07, 41.01], [0.91, 15.76, 41.02], [4.4, 3.28, 40.45], [4.47, 0.54, 40.45], [1.66, 15.43, 39.36], [2.46, 1.72, 39.37], [0.95, 2.46, 37.97], [3.18, 16.14, 37.96], [2.48, 3.39, 36.8], [1.64, 0.66, 36.8], [4.29, 15.75, 35.71], [4.6, 2.07, 35.7], [0.85, 0.38, 35.04], [3.28, 3.12, 35.04], [2.02, 15.58, 34.47], [2.11, 1.9, 34.48], [4.02, 3.45, 33.39], [0.11, 0.72, 33.39], [0.82, 2.73, 32.01], [3.32, 16.42, 32.01], [0.15, 15.52, 30.86], [4.0, 1.81, 30.82], [2.33, 3.67, 29.64], [1.81, 0.94, 29.68], [3.32, 2.24, 29.09], [0.95, 15.86, 29.17], [0.01, 3.18, 28.58], [4.12, 0.39, 28.54], [1.56, 15.87, 27.4], [2.65, 2.06, 27.36], [3.28, 0.21, 26.63]], "relaxed_positions_A": [[2.38, 1.36, 6.5], [4.74, 2.74, 7.67], [0.0, 16.42, 8.62], [0.0, 2.74, 10.59], [0.0, 0.0, 11.57], [2.37, 1.37, 12.54], [0.0, 0.0, 14.47], [2.37, 1.37, 15.44], [0.0, 2.74, 16.41], [2.37, 1.37, 18.34], [0.0, 2.74, 19.31], [0.15, 16.5, 20.4], [3.06, 1.85, 22.86], [0.76, 0.42, 23.08], [0.65, 2.54, 25.3], [0.01, 5.47, 6.5], [2.36, 6.84, 7.67], [2.37, 4.1, 8.62], [2.37, 6.84, 10.59], [2.37, 4.11, 11.57], [0.0, 5.48, 12.54], [2.37, 4.11, 14.47], [0.0, 5.48, 15.44], [2.37, 6.84, 16.41], [0.0, 5.48, 18.34], [2.37, 6.84, 19.31], [2.34, 4.05, 20.24], [2.4, 7.36, 22.19], [2.3, 4.64, 23.83], [4.78, 5.24, 22.62], [2.38, 9.58, 6.5], [4.74, 10.95, 7.67], [0.0, 8.21, 8.62], [0.0, 10.95, 10.59], [0.0, 8.21, 11.57], [2.37, 9.58, 12.54], [0.0, 8.21, 14.47], [2.37, 9.58, 15.44], [0.0, 10.95, 16.41], [2.37, 9.58, 18.34], [0.0, 10.95, 19.31], [4.75, 8.25, 20.05], [4.78, 10.77, 22.5], [4.77, 8.12, 22.7], [0.45, 8.2, 25.31], [0.01, 13.68, 6.5], [2.36, 15.06, 7.67], [2.37, 12.32, 8.62], [2.37, 15.06, 10.59], [2.37, 12.32, 11.57], [0.0, 13.69, 12.54], [2.37, 12.32, 14.47], [0.0, 13.69, 15.44], [2.37, 15.06, 16.41], [0.0, 13.69, 18.34], [2.37, 15.06, 19.31], [2.36, 12.31, 20.35], [2.59, 14.93, 22.66], [2.18, 12.13, 23.79], [0.51, 13.77, 25.26], [0.9, 7.81, 48.87], [2.52, 8.66, 47.95], [1.55, 6.04, 47.98], [4.18, 4.84, 46.87], [4.75, 7.67, 46.9], [0.83, 5.79, 46.3], [3.23, 8.57, 46.25], [1.85, 4.42, 45.69], [2.34, 7.13, 45.68], [4.0, 8.99, 44.56], [0.12, 6.28, 44.62], [0.8, 8.11, 43.32], [3.34, 5.39, 43.34], [0.15, 4.52, 42.08], [4.0, 7.25, 42.07], [1.81, 8.39, 40.93], [2.33, 5.66, 40.93], [3.23, 7.42, 40.34], [0.91, 4.68, 40.36], [4.23, 8.81, 39.77], [4.66, 6.07, 39.77], [1.63, 4.28, 38.65], [2.51, 7.03, 38.64], [0.97, 7.87, 37.36], [3.17, 5.15, 37.38], [2.5, 8.76, 36.12], [1.64, 6.04, 36.13], [4.21, 4.84, 35.01], [4.68, 7.59, 34.99], [0.86, 5.85, 34.39], [3.27, 8.58, 34.39], [1.89, 4.48, 33.82], [2.26, 7.21, 33.81], [4.02, 8.96, 32.7], [0.11, 6.22, 32.71], [0.78, 8.13, 31.36], [3.36, 5.41, 31.4], [0.2, 4.46, 30.27], [3.96, 7.23, 30.19], [2.28, 9.06, 28.95], [1.79, 6.34, 29.06], [3.26, 7.62, 28.4], [0.86, 4.89, 28.53], [-0.03, 8.58, 27.94], [4.12, 5.77, 28.02], [1.55, 4.76, 26.8], [2.67, 7.37, 26.7], [3.11, 5.28, 25.59], [0.9, 13.28, 48.88], [2.51, 14.14, 47.96], [1.55, 11.51, 47.99], [4.18, 10.31, 46.87], [4.75, 13.14, 46.91], [0.83, 11.26, 46.31], [3.23, 14.04, 46.26], [1.85, 9.89, 45.69], [2.33, 12.61, 45.69], [4.0, 14.46, 44.57], [0.12, 11.76, 44.62], [0.8, 13.57, 43.35], [3.34, 10.84, 43.34], [0.15, 9.99, 42.08], [4.0, 12.72, 42.08], [1.82, 13.87, 40.94], [2.33, 11.13, 40.93], [3.23, 12.88, 40.36], [0.91, 10.15, 40.35], [4.23, 14.27, 39.79], [4.66, 11.54, 39.78], [1.63, 9.77, 38.64], [2.52, 12.5, 38.65], [0.95, 13.38, 37.45], [3.17, 10.62, 37.39], [2.47, 14.23, 36.14], [1.64, 11.48, 36.12], [4.2, 10.32, 34.99], [4.63, 13.03, 35.02], [0.86, 11.31, 34.42], [3.25, 14.06, 34.46], [1.88, 9.96, 33.81], [2.21, 12.72, 33.82], [4.01, 14.43, 32.73], [0.1, 11.7, 32.7], [0.77, 13.47, 31.51], [3.34, 10.79, 31.43], [0.15, 9.96, 30.22], [3.95, 12.7, 30.22], [2.26, 14.51, 29.03], [1.73, 11.83, 29.04], [3.29, 13.04, 28.47], [0.85, 10.38, 28.45], [4.68, 14.07, 27.99], [4.04, 11.26, 28.03], [1.41, 10.43, 26.7], [2.7, 12.93, 26.7], [2.93, 11.21, 25.41], [0.9, 2.35, 48.88], [2.52, 3.19, 47.96], [1.55, 0.57, 48.0], [4.18, 15.78, 46.88], [4.75, 2.2, 46.9], [0.83, 0.32, 46.32], [3.23, 3.1, 46.25], [1.86, 15.37, 45.7], [2.34, 1.66, 45.69], [4.0, 3.51, 44.56], [0.12, 0.8, 44.63], [0.8, 2.64, 43.34], [3.34, 16.32, 43.37], [0.14, 15.47, 42.09], [4.0, 1.77, 42.08], [1.82, 2.92, 40.93], [2.33, 0.18, 40.93], [3.24, 1.94, 40.37], [0.9, 15.63, 40.38], [4.23, 3.33, 39.78], [4.65, 0.59, 39.79], [1.62, 15.23, 38.65], [2.52, 1.54, 38.65], [0.97, 2.44, 37.42], [3.17, 16.13, 37.46], [2.49, 3.31, 36.15], [1.65, 0.56, 36.16], [4.24, 15.75, 35.04], [4.64, 2.08, 35.04], [0.86, 0.38, 34.46], [3.28, 3.12, 34.42], [1.92, 15.47, 33.84], [2.23, 1.76, 33.85], [4.03, 3.46, 32.74], [0.11, 0.74, 32.76], [0.82, 2.61, 31.5], [3.32, 16.23, 31.6], [0.13, 15.43, 30.31], [4.01, 1.72, 30.22], [2.35, 3.57, 29.06], [1.76, 0.89, 29.1], [3.33, 2.16, 28.56], [0.9, 15.81, 28.67], [0.03, 3.07, 27.99], [4.03, 0.22, 28.04], [1.4, 15.83, 26.83], [2.79, 1.91, 26.73], [3.19, -0.03, 26.09]], "largest_force_eV_per_A": 0.015}, "notes_on_the_results": {"warnings": ["Alone, the slab of Rb₂O has states deep in its gap, as a face that isn't fully reconstructed does. Its bare levels, the dipole and the work may therefore be far from a real surface's, and so may the line-up where the crystals hardly bond.", "SnWO₄'s bare levels, and so the dipole, are those of its partly filled plane, and may be far from a real surface's. So may the line-up, where the crystals hardly bond.", "The joined cell has rearranged, moving an atom of Rb in Rb₂O by 2.6 Å, and another search could end elsewhere.", "The crystals have begun to react or mix, and the values include that. These atoms have lost at least half of their shortest bonds to their own crystal, and are bonded to the other: 2 Rb of Rb₂O (from O to O).", "In the joined cell, through much of the slab of SnWO₄, some distances between neighbours have changed by about 0.4 Å beyond any strain, so it may no longer have the structure that is named.", "The film is thin, and has vacuum above it, so one under an electrode could keep more polarisation. Where the cell is wide enough, it may have lost its field by splitting into columns that are polarised in opposite directions, in a pattern that depends on the cell and can differ between the joined cell and the film alone. The comparison with measurements had nearly rigid films, and doesn't test a freed one.", "The comparison with measurements had no search of the whole zone, and took every spin–orbit shift from r²SCAN, so it doesn't test how the edges of SnWO₄ are found here."]}, "run_times": ["structure search with the learned potential PET-MAD and D3 (204 atoms): 855 s on 16 vCPUs (AMD EPYC).", "r²SCAN+rVV10 potentials and edges of a bulk crystal in our DFT code, 2 runs (3 to 24 atoms): 9 s each on 16 vCPUs (AMD EPYC, Intel Xeon).", "HSE06 band edges of a bulk crystal in our DFT code (3 atoms): 5 s on 16 vCPUs (AMD EPYC).", "HSE06 band edges of a bulk crystal in our DFT code (24 atoms): 11 s on 60 vCPUs (AMD EPYC).", "r²SCAN+rVV10 relaxation of a slab in our DFT code, 5 runs (60 to 204 atoms): 61 to 3,763 s each on 16 vCPUs (AMD EPYC, Intel Xeon).", "r²SCAN+rVV10 single point of a slab in our DFT code (204 atoms): 363 s on 60 vCPUs (Intel Xeon).", "r²SCAN+rVV10 single point of a slab in our DFT code, 2 runs (60 to 144 atoms): 24 to 172 s each on 16 vCPUs (AMD EPYC).", "r²SCAN+rVV10 single point of a slab in our DFT code, 2 runs (204 atoms): 352 to 825 s each on 32 vCPUs (Intel Xeon).", "r²SCAN+rVV10 single point of a slab in our DFT code (60 atoms): 31 s on 8 vCPUs (AMD EPYC).", "r²SCAN+rVV10 single point of a slab in our DFT code, 2 runs (144 atoms): 98 to 169 s each on 16 vCPUs (AMD EPYC, Intel Xeon).", "potentials and band edges of a bulk crystal in our DFT code, in r²SCAN+rVV10, 2 runs (3 to 24 atoms): 5 to 22 s each on 16 vCPUs (Intel Xeon).", "r²SCAN+rVV10 relaxation of a slab in our DFT code, by its own optimiser, 2 runs (144 to 204 atoms): 461 to 1,950 s each on 32 vCPUs (Intel Xeon).", "HSE06 band edges of Rb₂O, at listed points and over the zone, in our DFT code (3 atoms): 11 s on 16 vCPUs (AMD EPYC).", "HSE06 band edges of SnWO₄, at listed points and over the zone, in our DFT code (24 atoms): 21 s on 16 vCPUs (AMD EPYC)."]}